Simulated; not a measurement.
{"material": "amorphous Si₈₂Ta₁₃Mg₅ oxynitride with 39% N", "family": "silicate, aluminate and oxynitride glasses", "design": {"Al": 0, "Mg": 5, "Sr": 0, "La": 0, "Y": 0, "Sc": 0, "Ta": 13, "Ti": 0, "nitrogen": 39}, "nominal_atomic_percent": {"Si": 30.53, "Ta": 4.84, "Mg": 1.86, "O": 38.29, "N": 24.48}, "method": "One small cell of this glass, which a learned potential quenched from the melt. r²SCAN in the DFT code relaxed the atoms without spin, in a cell whose volume the potential had set, and HSE06 was run on the result. A gap lies between a cell's highest filled and lowest empty levels at Γ, so tail and defect states count. The formation energy is from the elements' crystals and O₂ and N₂ molecules, with no correction. The quench is many orders of magnitude faster than any real melt's, and the glass has no hydrogen or pores, so a deposited film may be denser or lighter. This composition may crystallise, unmix or lose nitrogen when it is really melted.", "check_against_measurements": "None of these values has been checked against measurements.", "atoms_in_the_cell": {"Mg": 2, "N": 20, "O": 30, "Si": 24, "Ta": 4}, "shows_crystalline_order": false, "formation_energy_ev_per_atom": -2.098, "r2scan_gap_ev": 2.884, "hse06_gap_ev": 3.833, "relaxation": {"converged": true, "steps": 6, "energy_change_ev": -0.2, "largest_force_left_ev_per_angstrom": 0.055}, "structure_from_the_learned_potential": {"cubic_cell_side_angstrom": 10.149, "positions_angstrom": {"Mg": [[0.741, 4.347, 7.316], [6.311, 3.608, 0.285]], "N": [[2.495, 10.108, 6.422], [2.382, 1.114, 3.81], [0.258, 5.088, 5.489], [3.509, 0.552, 9.106], [1.173, 6.767, 3.538], [3.421, 8.635, 3.938], [2.393, 1.432, 1.068], [7.379, 0.367, 3.196], [4.096, 3.401, 4.686], [8.972, 7.974, 2.262], [3.067, 5.626, 9.845], [1.296, 9.153, 2.153], [4.954, 0.423, 4.792], [3.645, 7.311, 1.893], [5.757, 5.898, 0.638], [8.632, 5.679, 3.597], [6.357, 7.832, 3.052], [8.783, 8.227, 4.675], [4.927, 9.922, 1.971], [5.245, 2.262, 2.429]], "O": [[9.449, 9.34, 0.028], [9.869, 2.66, 7.358], [6.133, 1.496, 9.938], [5.905, 1.409, 7.15], [7.969, 0.552, 8.556], [0.024, 1.332, 2.345], [8.993, 8.54, 7.581], [7.911, 3.025, 1.36], [6.983, 3.327, 8.373], [3.919, 4.624, 2.124], [1.039, 5.954, 8.227], [2.976, 5.643, 5.345], [7.104, 9.513, 6.053], [5.492, 4.897, 6.497], [7.944, 4.547, 6.165], [0.916, 0.689, 8.686], [7.054, 5.868, 8.305], [1.922, 3.041, 9.149], [0.957, 7.311, 0.347], [1.83, 2.588, 5.907], [2.671, 8.127, 8.54], [3.324, 4.158, 7.46], [7.19, 8.172, 9.498], [4.794, 9.183, 7.21], [1.733, 3.936, 3.637], [8.745, 3.077, 4.226], [4.376, 3.258, 9.909], [9.611, 0.285, 5.871], [6.17, 4.727, 3.275], [8.148, 5.995, 0.646]], "Si": [[6.861, 4.633, 7.31], [3.3, 9.49, 7.852], [2.293, 7.9, 2.866], [1.56, 5.36, 4.508], [7.809, 8.814, 3.3], [0.075, 8.433, 1.131], [4.002, 4.534, 6.008], [5.679, 0.043, 6.285], [2.502, 2.72, 4.428], [3.238, 10.093, 4.834], [9.621, 7.092, 3.671], [6.79, 1.662, 8.465], [4.067, 5.875, 1.067], [1.896, 6.811, 9.217], [8.949, 4.587, 4.898], [5.639, 0.781, 3.226], [2.074, 1.429, 9.546], [8.389, 9.172, 8.971], [4.713, 8.382, 2.732], [6.998, 6.549, 9.756], [3.216, 4.076, 9.106], [4.847, 3.76, 3.157], [8.665, 9.117, 6.089], [1.556, 0.698, 2.347]], "Ta": [[4.412, 1.19, 0.696], [8.488, 2.005, 2.728], [0.748, 1.26, 6.836], [7.161, 6.105, 2.362]]}}, "structure_relaxed_by_dft": {"cubic_cell_side_angstrom": 10.149, "positions_angstrom": {"Mg": [[0.726, 4.371, 7.324], [6.298, 3.571, 0.346]], "N": [[2.512, 10.117, 6.426], [2.37, 1.112, 3.82], [0.273, 5.093, 5.507], [3.534, 0.517, 9.118], [1.181, 6.76, 3.546], [3.406, 8.635, 3.93], [2.386, 1.416, 1.057], [7.375, 0.385, 3.17], [4.094, 3.39, 4.702], [8.981, 7.938, 2.262], [3.063, 5.613, 9.842], [1.294, 9.148, 2.126], [4.949, 0.413, 4.78], [3.64, 7.3, 1.894], [5.759, 5.887, 0.66], [8.628, 5.692, 3.645], [6.373, 7.856, 2.984], [8.82, 8.278, 4.66], [4.882, 9.941, 1.986], [5.278, 2.289, 2.439]], "O": [[9.424, 9.317, 0.022], [9.854, 2.699, 7.378], [6.14, 1.479, 9.923], [5.885, 1.408, 7.138], [7.956, 0.539, 8.521], [0.028, 1.317, 2.333], [8.98, 8.533, 7.579], [7.91, 3.05, 1.416], [6.968, 3.319, 8.377], [3.907, 4.621, 2.14], [1.024, 5.983, 8.205], [2.977, 5.64, 5.363], [7.107, 9.53, 6.035], [5.493, 4.912, 6.483], [7.953, 4.529, 6.181], [0.921, 0.675, 8.666], [7.045, 5.867, 8.306], [1.942, 2.999, 9.102], [0.955, 7.301, 0.329], [1.805, 2.619, 5.917], [2.689, 8.121, 8.544], [3.355, 4.162, 7.481], [7.152, 8.177, 9.488], [4.824, 9.151, 7.209], [1.738, 3.932, 3.642], [8.764, 3.065, 4.25], [4.381, 3.254, 9.935], [9.598, 0.313, 5.889], [6.17, 4.773, 3.246], [8.163, 6.049, 0.618]], "Si": [[6.852, 4.623, 7.306], [3.316, 9.467, 7.827], [2.285, 7.895, 2.856], [1.576, 5.357, 4.515], [7.821, 8.834, 3.287], [0.07, 8.408, 1.106], [3.995, 4.531, 6.025], [5.675, 0.035, 6.28], [2.488, 2.72, 4.443], [3.224, 10.086, 4.851], [9.637, 7.098, 3.691], [6.778, 1.655, 8.446], [4.069, 5.862, 1.065], [1.906, 6.8, 9.2], [8.968, 4.582, 4.923], [5.633, 0.798, 3.223], [2.079, 1.398, 9.533], [8.361, 9.159, 8.959], [4.699, 8.378, 2.73], [6.972, 6.557, 9.758], [3.22, 4.056, 9.118], [4.85, 3.781, 3.173], [8.665, 9.137, 6.094], [1.571, 0.69, 2.348]], "Ta": [[4.402, 1.188, 0.684], [8.516, 2.005, 2.746], [0.715, 1.3, 6.851], [7.214, 6.119, 2.34]]}}, "run_times": ["a learned potential's quench at 7 K/ps in LAMMPS, 4 melts to a run, 4 runs (397 to 403 atoms): 5,185 to 5,929 s each on 4 vCPUs (AMD EPYC).", "a learned potential's quench of 6 small cells in LAMMPS (81 atoms): 367 s on 4 vCPUs (AMD EPYC).", "r²SCAN relaxation, 6 runs (80 to 83 atoms): 25 to 115 s each on 16 vCPUs (AMD EPYC).", "r²SCAN single point, 6 runs (80 to 83 atoms): 6 to 18 s each on 16 vCPUs (AMD EPYC, Intel Xeon).", "HSE06 single point, 6 runs (80 to 83 atoms): 13 to 35 s each on 16 vCPUs (AMD EPYC, Intel Xeon)."]}